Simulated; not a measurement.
{"film": "amorphous InGaZnO₄", "defect": "one added F", "series": "Added F atoms in amorphous InGaZnO₄, from site to site", "method": "Plane-wave PAW DFT in our DFT code, at the one k-point (¼, ¼, ¼) and at the film's own fixed lattice. r²SCAN found the structures, with the middle of a smooth cutoff at 330 eV in the searches and then at 540 eV. HSE06, DD-PBE0 and HISS are single points at those structures, at 510 eV. DD-PBE0 has 1/ε∞ = 0.276 of exact exchange, by the film's calculated ε∞, and HISS is a double range-separated hybrid. An even number of electrons was relaxed without spin, and then tested for a lower magnetic state in r²SCAN, but not in the hybrids. \"HSE06, relaxed\" is no single point, but has each structure converged again in HSE06. At each charge DFT relaxed starting structures about the site. Where a first round of those gave a form of the wanted sort, with an even number of electrons, a learned potential proposed more. The lowest form of that sort was taken, which needn't be the lowest in the cell. Where hops were searched, it then settled, step by step, into any lower minimum that it reaches with its charge kept, either over less than 0.2 eV or, if that minimum is no hop away, by a way no higher than its lowest hop. The film wasn't annealed about it. Only the ion F⁻ was searched, between the film's atoms or in the place of an O that it pushes out. The first starts lay within about 3.5 Å of the chosen O, and were followed wherever they relaxed to. A hop moves the defect by over 1.5 Å, or changes which anions are bonded to each other. It keeps its charge all the way, and in r²SCAN has a barrier back of at least 0.15 eV. Ways on which the charge leaves for a band weren't aimed at, and don't count. A move of under 2.5 Å counts only if the ion both loses a metal and gains one. Changing places with an O was hardly searched. A hop may only cross the void that it's in, and leaving that can take several times as much, so the lowest doesn't show how mobile it is. A hop's barrier is r²SCAN's highest saddle over the start, with no zero-point energy or correction for images. Where it has several, those within 0.1 eV of that one were tested too, and some lower ones, as where its prefactor is large. Its rate adds the waiting time over any of them that lengthens the wait by a quarter or more in some method. An untested one may still be the slowest. A rate is along that one way, and counts no time in any minimum but the start. A hop's end may fall further. A single hop may be undone, so these aren't the activation energies of diffusion. Climbing-image nudged elastic bands (NEBs) ran towards the likeliest neighbouring minima. A saddle was sought at each hump, and any that converged was relaxed down both sides, until saddles, or NEBs with no hump, joined the two ends, or a few rounds had run. The lowest hops found are given, with each sort of end in turn. Rates are from harmonic transition-state theory with quantum modes and no thermal expansion, times Skodje and Truhlar's tunnelling factor for a parabolic barrier. A prefactor is one saddle's rate divided by exp(−barrier/kT), so it includes the zero-point energy, which the barrier leaves out. Every method's rate has r²SCAN's prefactor, in which any other mode within 15 cm⁻¹ of zero counts as 15. The modes are the whole cell's, at the lower cutoff. Structures and charges are r²SCAN's. A way that was still unjoined after a few rounds of NEBs was dropped, unless those put it under every joined hop, in which case more were run. In, Ga and Zn count as bonded to O, F or N within 2.65, 2.35 and 2.5 Å, and to Cl within 0.35 more. Two anions are bonded within 2.1 Å, or 2.3 with Cl. A metal's count of O leaves out an added O₂. Its bond to O is broken or made if it passes that length by 0.15 Å on both sides.", "film's_making": "The film is modelled by 8 cubic, periodic and stoichiometric cells of 168 atoms, with no surface and no hydrogen of their own. A learned potential cooled each from a melt, at 10 K/ps from 1,900 to 700 K, at no pressure. r²SCAN relaxed the cells to zero pressure, though a cube keeps a shear stress of about 1 GPa, and aged them: it put a vacancy (neutral, and +2) or a proton at each O, or a hydride beside each metal atom, relaxed, undid that and relaxed again, and kept any form that was over 0.04 eV lower with no O–O or metal–metal bond. A wider search can still find lower ones. A sputtered or ALD film isn't made so, and its structure may differ.", "known_errors": "At 14 sites of seven such defects in two compositions, r²SCAN's search was repeated with about twice the starts and paths. Two, of F and Cl in an O's place, found lower starts and hadn't ended. Of the others' 14 lowest barriers, eight stayed within 0.05 eV, and six fell, by 3 to 23%, so a lower hop is often missed. Converged again in cells four times as large, in r²SCAN at the lower cutoff, 13 barriers moved by 0.06 eV (root mean square; 4% of their mean), and one of them by about 20%. Another, which moves 26 atoms, didn't converge there. At the same structures, 94 r²SCAN barriers, none of them O₂'s, differed in VASP by 0.05 eV (root mean square; 4% of their mean), and the oxide ion's by 9%. Against the RPA at the same structures, 131 barriers of F, Cl, N₂ and the oxide ion differed by 8% in r²SCAN, 4% in HSE06, 5% in DD-PBE0 and 14% in HISS (root mean squares, over their mean of 1.3 eV). These defects' prefactors weren't tested, and nor was the harmonic approximation.", "lab_check": "We know of no measured barrier or rate that is surely this defect's, so these values are unchecked.", "cell": {"atoms": "In24 Ga24 Zn24 O96", "side_Å": 12.93, "film's_density_g/cm³": 5.84}, "site": "cell 2, site 136, an O that was chosen at random, apart from its cell's others", "charges": [{"charge": "−1", "start": {"it_is": "a fluoride ion", "its_anions": [{"atom": "F", "its_metals_(and_how_many_O_each_has)": "Ga at 1.90 Å (4 O), Zn at 2.07 Å (3 O)", "Bader_charge_e": -0.79}]}, "search": "21 relaxations at neighbouring places, 26 NEBs and 30 saddles, some of which may be the same", "hops": [{"hop": "F moves to another place", "its_move_Å": 2.79, "its_metals": {"kept": "Zn", "lost": "Ga", "gained": "GaZn"}, "saddles_on_the_way": 2, "film's_change": {"furthest_move": "F by 2.79 Å", "move_over_0.5_Å": "1 F, 2 O and 1 Zn", "bonds_broken": "2 Ga–O and 1 Zn–O"}, "saddle": {"its_unstable_mode_moves_most": "F", "its_anions": [{"atom": "F", "its_metals_(and_how_many_O_each_has)": "Zn at 1.98 Å (4 O)", "Bader_charge_e": -0.8}], "atoms_within_3.5_Å_of_the_moving_F_xyz": "F 0.00 0.00 0.00; Zn 1.96 -0.28 -0.04; Ga -0.15 -2.25 -0.83; Ga -0.31 1.90 1.72; O 1.52 -1.56 -1.50; O -0.84 -2.37 0.85; O -0.06 0.41 2.75; O 2.19 1.24 -1.32; O -0.18 2.86 0.07; O -2.10 1.41 -1.82; O 2.78 0.51 1.48; Zn -2.39 -1.48 1.57; Ga 1.25 2.82 -1.13; In 1.86 -0.03 -2.96", "imaginary_wavenumber_cm⁻¹": 155}, "end": {"it_is": "a fluoride ion", "its_anions": [{"atom": "F", "its_metals_(and_how_many_O_each_has)": "Ga at 2.05 Å (4 O), Zn at 2.08 Å (4 O), Zn at 2.36 Å (4 O)", "Bader_charge_e": -0.81}]}, "end_over_the_start_eV": {"r²SCAN": 0.13, "HSE06": 0.13, "DD-PBE0": 0.1, "HISS": 0.01, "HSE06, relaxed": 0.12}, "barrier_eV": {"r²SCAN": 0.45, "HSE06": 0.45, "DD-PBE0": 0.46, "HISS": 0.47, "HSE06, relaxed": 0.45}, "barrier's_range_across_methods": {"eV": 0.03, "percent_of_their_mean": 6}, "zero-point_change_eV": -0.01, "rates": {"100 °C": {"prefactor_THz": 6.6, "log10_of_the_rate_per_second": {"r²SCAN": 6.8, "HSE06": 6.7, "DD-PBE0": 6.7, "HISS": 6.4, "HSE06, relaxed": 6.8}, "range_in_decades": 0.4}, "250 °C": {"prefactor_THz": 6.7, "log10_of_the_rate_per_second": {"r²SCAN": 8.5, "HSE06": 8.5, "DD-PBE0": 8.4, "HISS": 8.3, "HSE06, relaxed": 8.5}, "range_in_decades": 0.3}, "400 °C": {"prefactor_THz": 6.7, "log10_of_the_rate_per_second": {"r²SCAN": 9.5, "HSE06": 9.5, "DD-PBE0": 9.4, "HISS": 9.3, "HSE06, relaxed": 9.5}, "range_in_decades": 0.2}}}, {"hop": "F moves to another place", "its_move_Å": 2.91, "its_metals": {"kept": "Ga", "lost": "Zn", "gained": "In2"}, "saddles_on_the_way": 1, "film's_change": {"furthest_move": "F by 2.91 Å", "move_over_0.5_Å": "1 F, 4 O and 2 Zn", "bonds_broken": "1 In–O and 2 Ga–O", "bonds_made": "1 Zn–O"}, "saddle": {"its_unstable_mode_moves_most": "O", "its_anions": [{"atom": "F", "its_metals_(and_how_many_O_each_has)": "Ga at 1.97 Å (4 O), Zn at 2.17 Å (3 O), In at 2.36 Å (5 O)", "Bader_charge_e": -0.79}], "moving_O's_metals": "Ga at 1.75 Å (4 O), Ga at 1.78 Å (4 O)", "atoms_within_3.5_Å_of_the_moving_O_xyz": "O 0.00 0.00 0.00; Ga -1.48 0.74 0.57; Ga 1.43 -0.41 -0.99; F 0.23 -1.33 -2.26; O 1.84 -2.11 -0.35; O -1.25 1.03 2.38; O -2.94 -0.36 0.17; Zn 0.70 -2.56 1.39; O 2.96 0.52 -0.45; O 1.39 2.81 -0.45; O -1.96 2.55 0.16; O 2.08 1.31 2.12; O 1.64 0.78 -2.69", "imaginary_wavenumber_cm⁻¹": 93}, "end": {"it_is": "a fluoride ion", "its_anions": [{"atom": "F", "its_metals_(and_how_many_O_each_has)": "In at 2.17 Å (5 O), In at 2.25 Å (4 O), Ga at 2.27 Å (4 O)", "Bader_charge_e": -0.81}]}, "end_over_the_start_eV": {"r²SCAN": 0.62, "HSE06": 0.67, "DD-PBE0": 0.68, "HISS": 0.69, "HSE06, relaxed": 0.63}, "barrier_eV": {"r²SCAN": 0.98, "HSE06": 0.98, "DD-PBE0": 0.98, "HISS": 0.94, "HSE06, relaxed": 0.97}, "barrier's_range_across_methods": {"eV": 0.05, "percent_of_their_mean": 5}, "zero-point_change_eV": 0.0, "rates": {"100 °C": {"prefactor_THz": 30.0, "log10_of_the_rate_per_second": {"r²SCAN": 0.3, "HSE06": 0.2, "DD-PBE0": 0.3, "HISS": 0.8, "HSE06, relaxed": 0.4}, "range_in_decades": 0.6}, "250 °C": {"prefactor_THz": 34.0, "log10_of_the_rate_per_second": {"r²SCAN": 4.1, "HSE06": 4.1, "DD-PBE0": 4.1, "HISS": 4.5, "HSE06, relaxed": 4.2}, "range_in_decades": 0.5}, "400 °C": {"prefactor_THz": 36.0, "log10_of_the_rate_per_second": {"r²SCAN": 6.3, "HSE06": 6.2, "DD-PBE0": 6.2, "HISS": 6.5, "HSE06, relaxed": 6.3}, "range_in_decades": 0.4}}}], "barriers_of_the_other_hops_that_were_found,_in_r²SCAN_at_the_lower_cutoff_eV": [1.05, 2.24], "notes": ["r²SCAN's search also met a minimum 0.17 eV under the start, with the defect 4.7 Å away and 5 of the atoms moved by over 0.5 Å."]}], "note_on_the_runs": "A run of rough relaxations has up to four, with the time of all and the steps of the longest.", "run_times": ["rough r²SCAN relaxations of a search, in our DFT code, 6 runs (169 atoms): 340 to 3,254 s each on 4 vCPUs (Intel Xeon).", "rough r²SCAN bands, with their saddles and descents, in our DFT code, 26 runs (169 atoms): 497 to 5,230 s each on 4 vCPUs (AMD EPYC, Intel Xeon).", "r²SCAN saddle search and single point, in our DFT code, 2 runs (169 atoms): 254 to 441 s each on 8 vCPUs (AMD EPYC, Intel Xeon).", "single points in HSE06, DD-PBE0, HISS, with the search for lower states, in our DFT code, 4 runs (169 atoms): 40 to 59 s each on one H100.", "HSE06 saddle search and single point, in our DFT code, 2 runs (169 atoms): 35 to 41 s each on one H100.", "r²SCAN relaxation and single point, in our DFT code, 2 runs (169 atoms): 238 to 453 s each on 8 vCPUs (Intel Xeon).", "HSE06 relaxation and single point, in our DFT code, 2 runs (169 atoms): 26 to 29 s each on one H100.", "the whole cell's rough r²SCAN force constants, by finite differences, in our DFT code, 3 runs (169 atoms): 217 to 231 s each on one H100."]}